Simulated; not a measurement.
{"title": "Ordered monolayers of R–SiMe₂(NMe₂) (R = 12,12,12-trifluorododecyl) on 4H-SiC(0001), with one OH on each top Si atom", "method": "Plane-wave PAW DFT in VASP 6.6.1, at 0 K with no vibrations. rev-vdW-DF2 relaxed the structures, and r²SCAN+rVV10, optB88-vdW and BEEF-vdW are single points on those. The three vdW-DFs use VASP's recommended PAW datasets at 500 eV, and r²SCAN+rVV10 harder ones at 600 eV. The single points have real-space projectors, a dipole correction and on a metal a finer mesh of k-points than the relaxations. Smearing is Gaussian, of 0.15 eV on a metal and otherwise 0.03, and energies are extrapolated to none. At each density, rigid molecules with extended chains were packed from random starts, the learned potential PET-MAD-S with D3 relaxed and varied the best of those, and DFT relaxed the lowest few. The free molecule is the lowest of up to four conformers, with its chain extended.", "known_errors": "This kind of calculation missed our marks against measured monolayers, each of which was compared at its measured density, or else at the one with the lowest energy per molecule. For 33 layers the change of work function was off by 0.5 to 0.6 eV (69 to 87%, by the functional), mostly too negative, which is about as poor as guessing one value. Only 8 of those were measured from a clean face, and there rev-vdW-DF2 was off by 0.4 eV (56%). The tilts of 22 were off by 23° (109%), mostly too large. The thicknesses of 13 were off by 18%, and the densities of 18 by 19%, both mostly too small. The energies are unchecked. A second, harder search of 55 random layers found a packing over 0.1 eV lower for 3 of them, by up to 0.3 eV (16%). It moved their changes of work function, which depend strongly on the packing, by about 0.14 eV (12%) on average, and by up to 1.6 eV. Finer k-points moved 16 layers' energies by at most 0.02 eV (0.3% on average). The layer is a perfect crystal with at most three molecules in its cell, on a flat face. So small a cell can space the heads unevenly, which overstates a layer's crowding. A real layer has disordered chains, domains and pinholes, and may rebuild the face, as thiolates do on Cu, Ag and Au by binding adatoms. The search started from the stated form of the head, with acidic protons free to move, so another form may be lower. No barrier to forming the layer, or to its falling apart, was calculated. The energies leave out the entropy that a gas loses on binding, and any solvent, so they don't by themselves say which density forms. ", "face": {"name": "4H-SiC(0001), with one OH on each top Si atom", "made": "The slab was cut from the bulk crystal, with 4 bilayers and an H-capped back. The lowest bilayer and its H are held. The best arrangements from annealing with the learned potential PET-MAD-S were at most 0.01 eV lower in DFT. It keeps the lattice constants of r²SCAN+rVV10, and was relaxed again in each layer's own cell.", "reference": "In some cells the clean face takes another form, which in rev-vdW-DF2 lowers its energy by 0.17 eV per nm², and changes its work function by +0.25 eV. The energies and changes of work function all count from that form, whose gain per area and vacuum level are from runs in one such cell.", "caveat": "The full, ordered layer is an idealised ending. It ends on a hexagonally stacked bilayer, which is one of this polytype's two sorts of terrace."}, "molecule": {"formula": "C₁₆H₃₄F₃NSi", "smiles": "CN(C)[Si](C)(C)CCCCCCCCCCCC(F)(F)F", "R": "12,12,12-trifluorododecyl"}, "equation": "O–H* + R–SiMe₂(NMe₂) → O–SiMe₂R* + HNMe₂", "notation": "* marks what is on the face, and a negative energy is downhill from the clean face and the gas. A tilt is from the face's normal, and the thickness runs from the clean face's highest atom to each molecule's highest, both other than H, and is averaged over the cell's molecules. The change of work function is that of the vacuum level over the face, against that under the slab. It leaves out band bending.", "layers": [{"molecules_per_nm²": 3.05, "area_per_molecule_Å²": 32.8, "molecules_in_the_cell": 1, "k_points": "3×3", "energy_of_the_equation_per_molecule_eV": {"rev-vdW-DF2": -0.93, "r²SCAN+rVV10": -0.99, "optB88-vdW": -1.47, "BEEF-vdW": -0.62}, "energy_per_area_in_rev-vdW-DF2_eV_per_nm²": -2.8, "change_of_work_function_eV": {"rev-vdW-DF2": 1.12, "r²SCAN+rVV10": 1.16, "optB88-vdW": 1.13, "BEEF-vdW": 1.15}, "tilt_of_each_tail_degrees": [50], "thickness_Å": 13.2, "gauche_bonds_within_the_cell's_tails": 0, "each_molecule's_bonds_to_the_face_Å": ["Si–O 1.69"], "packings_relaxed_with_the_potential": 80, "DFT's_other_packings_above_it_eV_per_molecule": [0.02, 0.05]}, {"molecules_per_nm²": 2.44, "area_per_molecule_Å²": 40.9, "molecules_in_the_cell": 1, "k_points": "2×3", "energy_of_the_equation_per_molecule_eV": {"rev-vdW-DF2": -0.9, "r²SCAN+rVV10": -1.04, "optB88-vdW": -1.46, "BEEF-vdW": -0.58}, "energy_per_area_in_rev-vdW-DF2_eV_per_nm²": -2.2, "change_of_work_function_eV": {"rev-vdW-DF2": 0.23, "r²SCAN+rVV10": 0.27, "optB88-vdW": 0.24, "BEEF-vdW": 0.24}, "tilt_of_each_tail_degrees": [62], "thickness_Å": 10.4, "gauche_bonds_within_the_cell's_tails": 1, "each_molecule's_bonds_to_the_face_Å": ["Si–O 1.68"], "packings_relaxed_with_the_potential": 80, "DFT's_other_packings_above_it_eV_per_molecule": [0.03, 0.03]}, {"molecules_per_nm²": 2.04, "area_per_molecule_Å²": 49.1, "molecules_in_the_cell": 1, "k_points": "2×3", "energy_of_the_equation_per_molecule_eV": {"rev-vdW-DF2": -1.02, "r²SCAN+rVV10": -1.1, "optB88-vdW": -1.55, "BEEF-vdW": -0.84}, "energy_per_area_in_rev-vdW-DF2_eV_per_nm²": -2.1, "change_of_work_function_eV": {"rev-vdW-DF2": 0.65, "r²SCAN+rVV10": 0.69, "optB88-vdW": 0.66, "BEEF-vdW": 0.67}, "tilt_of_each_tail_degrees": [66], "thickness_Å": 9.9, "gauche_bonds_within_the_cell's_tails": 0, "each_molecule's_bonds_to_the_face_Å": ["Si–O 1.69"], "packings_relaxed_with_the_potential": 80, "DFT's_other_packings_above_it_eV_per_molecule": [0.02, 0.21]}], "between_the_densities": {"molecules_per_nm²_with_the_lowest_energy_per_molecule": {"rev-vdW-DF2": 2.04, "r²SCAN+rVV10": 2.04, "optB88-vdW": 2.04, "BEEF-vdW": 2.04}, "one_density_is_within_0.05_eV_of_the_lowest_in_every_method": true, "energy_of_each_added_molecule_eV": {"from 2.04 to 2.44 per nm²": {"rev-vdW-DF2": -0.3, "r²SCAN+rVV10": -0.8, "optB88-vdW": -1.0, "BEEF-vdW": 0.8}, "from 2.44 to 3.05 per nm²": {"rev-vdW-DF2": -1.0, "r²SCAN+rVV10": -0.8, "optB88-vdW": -1.5, "BEEF-vdW": -0.8}}, "note": "An added molecule's energy is a small difference between two layers, which magnifies their errors several times."}, "structure_of_one_layer": {"molecules_per_nm²": 2.44, "cell_Å": [[-5.326, -6.15, 0.0], [2.663, -4.612, 0.0], [0.0, 0.0, 48.0]], "atoms_Å": ["C -2.66 -7.69 2.10 held", "H -2.66 -7.69 1.00 held", "Si -1.78 -6.15 2.73 held", "C -1.77 -6.15 4.62", "Si -2.66 -7.69 5.26", "C -2.67 -7.69 7.15", "Si -0.89 -7.69 7.77", "C -0.89 -7.69 9.66", "Si -2.66 -7.67 10.29", "O -2.64 -7.52 11.95", "H -2.12 -8.23 12.39", "C 0.00 -6.15 2.10 held", "H 0.00 -6.15 1.00 held", "Si 0.89 -4.61 2.73 held", "C 0.89 -4.61 4.62", "Si 0.00 -6.15 5.26", "C 0.00 -6.15 7.15", "Si -0.88 -1.54 7.80", "C -0.88 -1.55 9.69", "Si -0.00 -6.16 10.28", "O 0.02 -6.20 11.95", "H 0.01 -7.12 12.30", "C -2.66 -4.61 2.10 held", "H -2.66 -4.61 1.00 held", "Si -1.78 -3.08 2.73 held", "C -1.78 -3.07 4.63", "Si -2.66 -4.61 5.26", "C -2.66 -4.61 7.15", "Si -0.88 -4.61 7.81", "C -0.89 -4.60 9.73", "Si -2.69 -4.61 10.28", "O -2.86 -4.50 11.95", "H -2.74 -5.36 12.41", "C 0.00 -3.08 2.10 held", "H 0.00 -3.07 1.00 held", "Si 0.89 -1.54 2.73 held", "C 0.89 -1.54 4.63", "Si -0.00 -3.08 5.26", "C 0.00 -3.08 7.15", "Si 1.77 -3.07 7.80", "C -3.56 -9.22 9.71", "Si 0.01 -3.07 10.39", "O 0.00 -3.06 12.04", "C 0.00 -0.00 2.10 held", "H 0.00 0.00 1.00 held", "Si -1.78 -9.22 2.73 held", "C -1.77 -9.23 4.63", "Si -0.00 0.00 5.26", "C -0.00 0.00 7.15", "Si -3.55 -6.15 7.78", "C -3.56 -6.15 9.68", "Si -5.33 -6.15 10.30", "O -5.30 -6.16 11.95", "H 1.96 -5.13 12.36", "Si 0.01 -3.05 13.72", "C -1.04 -4.46 14.39", "C -0.82 -1.55 14.49", "C 1.74 -2.88 14.49", "C 1.66 -3.01 16.02", "C 2.90 -2.50 16.77", "C 4.07 -3.48 16.90", "C 5.23 -2.84 17.67", "C 6.39 -3.77 18.03", "C 7.47 -3.06 18.85", "C 8.69 -3.93 19.16", "C 9.76 -3.18 19.95", "C 10.98 -4.04 20.30", "C 12.03 -3.23 21.07", "C 13.20 -4.05 21.54", "F 14.14 -3.28 22.18", "F 12.84 -5.04 22.42", "F 13.86 -4.68 20.50", "H -0.73 -4.65 15.43", "H -2.09 -4.12 14.42", "H -1.00 -5.40 13.83", "H -1.23 -1.88 15.47", "H -1.66 -1.14 13.94", "H -0.09 -0.76 14.69", "H 2.02 -1.83 14.25", "H 2.52 -3.52 14.06", "H 1.46 -4.06 16.31", "H 0.79 -2.44 16.39", "H 2.60 -2.21 17.79", "H 3.25 -1.57 16.28", "H 4.42 -3.82 15.90", "H 3.73 -4.40 17.42", "H 4.83 -2.40 18.60", "H 5.62 -1.99 17.08", "H 6.00 -4.64 18.60", "H 6.83 -4.20 17.12", "H 7.80 -2.16 18.30", "H 7.03 -2.70 19.80", "H 9.13 -4.31 18.21", "H 8.37 -4.83 19.72", "H 10.09 -2.30 19.37", "H 9.31 -2.79 20.88", "H 10.66 -4.91 20.90", "H 11.43 -4.45 19.37", "H 11.58 -2.77 21.97", "H 12.43 -2.42 20.45"]}, "run_times": ["rev-vdW-DF2 relaxation of a molecule in VASP, with the learned potential PET-MAD-S choosing the steps, 4 runs (55 atoms): 646 to 1,051 s each on 32 vCPUs (AMD EPYC).", "single points of a molecule in VASP, in rev-vdW-DF2, optB88-vdW, BEEF-vdW (55 atoms): 4,240 s on 32 vCPUs (Intel Xeon).", "single points of a molecule in VASP, in r²SCAN+rVV10 (55 atoms): 776 s on 32 vCPUs (AMD EPYC).", "single points of a molecule in VASP, in rev-vdW-DF2, optB88-vdW (55 atoms): 2,197 s on 32 vCPUs (AMD EPYC).", "rev-vdW-DF2 relaxation of a molecule in VASP, with the learned potential PET-MAD-S choosing the steps (10 atoms): 458 s on 8 vCPUs (AMD EPYC).", "single points of a molecule in VASP, in rev-vdW-DF2, optB88-vdW, BEEF-vdW (10 atoms): 708 s on 8 vCPUs (AMD EPYC).", "single points of a molecule in VASP, in r²SCAN+rVV10 (10 atoms): 599 s on 8 vCPUs (AMD EPYC).", "search over packings with the learned potential PET-MAD-S and D3, 3 runs (89 to 111 atoms): 529 to 587 s each on 16 vCPUs (Intel Xeon).", "rev-vdW-DF2 relaxation in VASP, with the learned potential PET-MAD-S choosing the steps, 14 runs (55 to 111 atoms): 231 to 790 s each on 32 vCPUs (AMD EPYC, Intel Xeon).", "rev-vdW-DF2 relaxation in VASP, with the learned potential PET-MAD-S choosing the steps, 2 runs (44 atoms): 324 to 484 s each on 16 vCPUs (AMD EPYC).", "single points in VASP, in rev-vdW-DF2, optB88-vdW, BEEF-vdW, 5 runs (55 to 111 atoms): 298 to 404 s each on 32 vCPUs (AMD EPYC, Intel Xeon).", "single points in VASP, in r²SCAN+rVV10, 6 runs (44 to 111 atoms): 300 to 582 s each on 32 vCPUs (AMD EPYC, Intel Xeon).", "single points in VASP, in rev-vdW-DF2, with spin, 3 runs (89 to 111 atoms): 346 to 384 s each on 32 vCPUs (AMD EPYC, Intel Xeon).", "single points in VASP, in rev-vdW-DF2, optB88-vdW, BEEF-vdW (44 atoms): 492 s on 16 vCPUs (AMD EPYC)."]}